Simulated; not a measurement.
{"formula": "Sr4IrZn", "space_group": "C2/c", "property": "Bader charges", "method": {"name": "r²SCAN, with Bader's analysis of the density", "program": "our DFT code", "known_error": "In our tests on over 100 crystals, our DFT code's and VASP's mean charges of an element differed by 0.01 e in the median, and by about 0.3 e at most, in perchlorates, where our DFT code's match a calculation with all the electrons."}, "notes": ["A Bader charge is not an oxidation state: in a salt it's usually smaller, and in an alloy it also counts how the atoms share the space.", "Our own script averages the atoms' charges, and gives any maximum of the density on a bond between two like atoms of a non-metal or metalloid to those atoms.", "Electrons between the atoms, as in an electride, count as an atom's unless the density has a maximum there.", "The values leave out spin–orbit coupling."], "values": {"mean_charges_e": {"Sr": 1.07, "Ir": -2.25, "Zn": -2.04}, "mean_basin_volumes_Å3": {"Sr": 27.5, "Ir": 41.8, "Zn": 59.2}}, "structure": {"cell": {"a": 9.885, "b": 14.449, "c": 6.907, "beta": 121.22}, "sites": [["Sr", "8f", 0.1143, 0.1676, 0.0833], ["Sr", "8f", 0.2143, 0.4372, 0.2906], ["Ir", "4e", 0, 0.0005, 0.25], ["Zn", "4e", 0, 0.6358, 0.25]], "relaxed_in": "r²SCAN", "starting_structure": "a guess, made by putting other elements into a known structure and scaling its cell"}, "ground_state": {"method": "r²SCAN", "program": "our DFT code", "energy_above_hull_meV_per_atom": 86, "magnetic_order": "none"}, "run_times": {"this_property": ["Our DFT code, r²SCAN single point with Bader charges (12 atoms, 224 k-points): 19 s on 16 vCPUs (AMD EPYC)."]}}